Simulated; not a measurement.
{"title": "Diffusion of Si through tetragonal W₂N, as an interstitial", "series": ["Guests in tetragonal W₂N, between the sites", "Si in conducting nitrides, between the sites"], "method": "Plane-wave PAW DFT in our DFT code, in a neutral periodic cell of the ideal crystal, of fixed size, at 0 K, with no zero-point energy or spin–orbit coupling. The learned potential PET-MAD-S 1.6 proposed starting structures, and gives none of the values. r²SCAN relaxed them with quicker settings: a 2×2×2 k-mesh, a smearing of 0.2 eV, coarser grids, larger cores for a host's late metals, and plane waves that fade out around 390 eV. r²SCAN's energies are single points at those structures, on a 6×6×6 mesh (interpolated from a coarser one) with that cutoff at 510 eV and a search for lower electronic and magnetic states, and are extrapolated from a smearing of 0.1 eV to none. PBEsol, RPBE and optB86b-vdW gave single points on the coarse mesh, with spin only where r²SCAN has moments and with those structures stretched to each one's own lattice, and take r²SCAN's correction for the mesh. HSE06 did likewise at r²SCAN's lattice, for r²SCAN's lowest form and highest saddle alone, though a hybrid on so coarse a mesh is unreliable in a conductor.", "search": "Since a low form had been set aside, a wider search let a displaced atom go about 5.8 Å from the guest, in place of 4.7. That one is kept, and with the quicker settings its highest saddle lay 0.33 eV lower in r²SCAN. In it the potential found 37 forms and tried 157 paths between them. Over all the searches, r²SCAN made 57 relaxations, screened the saddles that could matter by single points, and made 43 climbing-image elastic bands, from bent starts. No saddle's vibrations were calculated. The search lets the guest push out a host atom that stays near, but adds no other defect to the ideal crystal. This is diffusion through the perfect lattice, while in a real film grain boundaries are often much faster.", "definitions": "The migration barrier is the highest saddle of the lowest path found on which the guest can travel without end, over the defect's lowest form. The highest saddle over the guest's own element is the solution energy plus the barrier. The guest comes from diamond-cubic Si. A relaxation volume is by how much the defect would swell the crystal at a fixed shape (which the bulk modulus also assumes), and directions are on the conventional cell's three axes.", "known_errors": "Interstitials' barriers in compounds haven't been checked against measurements. In tests, a final mesh 1.6 times as dense moved 9 barriers by 0.01 eV on average (0.4% of their size, and 0.03 eV at most), and 21 vacancies' formation energies by 0.03 eV on average (1.4% of their size, and 0.13 eV at most). Cells of twice the size moved 14 barriers by 0.09 eV on average (3.0% of their size, and 0.39 eV at most), and 12 vacancies' formation energies by 0.07 eV on average (2.3% of their size, and 0.29 eV at most). VASP in our DFT code's place moved 7 barriers by 0.01 eV on average (0.3% of their size, and 0.02 eV at most), and 4 vacancies' formation energies by 0.01 eV on average (0.3% of their size, and 0.02 eV at most). The search can miss a lower path or form. Of 53 routes that a test searched again, twice as hard and with other potentials, 4 ended with a saddle or a resting form over 0.1 eV lower, and 2 with one that much higher, by up to 23% of the barrier. ", "doubts": ["Some of these results are doubtful; see the notes after them."], "host": {"name": "tetragonal W₂N", "structure": "β-Mo₂N type, which is rock salt with ordered vacancies on half the nitrogen sites", "space_group": "I4_1/amd (141)", "r²SCAN lattice constants, Å": [4.288, 4.288, 7.86], "r²SCAN bulk modulus, GPa": 364, "supercell": "96 sites, at least 11.63 Å from their images", "formation energy, eV per atom": {"r²SCAN": -0.11, "PBEsol": -0.22, "RPBE": 0.06, "optB86b-vdW": -0.2}, "r²SCAN mean Bader charges, e": {"W": 0.84, "N": -1.68}}, "values": {"migration barrier, eV": {"r²SCAN": 1.74, "PBEsol": 1.93, "RPBE": 1.8, "optB86b-vdW": 1.9, "HSE06": 1.74}, "solution energy, eV": {"r²SCAN": 4.6, "PBEsol": 4.27, "RPBE": 3.94, "optB86b-vdW": 4.18}, "highest saddle over the guest's own element, eV": {"r²SCAN": 6.34, "PBEsol": 6.19, "RPBE": 5.74, "optB86b-vdW": 6.08}, "directions": "That barrier is for travel within the (0 0 1) plane or any equivalent.", "migration barrier in all three dimensions (an upper bound), eV": {"PBEsol": 2.51, "RPBE": 2.45, "optB86b-vdW": 2.53}}, "rates": {"about": "Each is log₁₀ of a rate in s⁻¹, as ν exp(−E/kT) with that functional's energy. ν is 12 THz, the frequency in a sine-shaped well of the limiting hop's r²SCAN height, length and mass. That leaves out the entropy and the number of equivalent hops, which can add two or more decades, and an error of 0.1 eV is 0.75 decades at 400 °C.", "one interstitial's passages over the highest saddle": {"100 °C": {"r²SCAN": -10.4, "PBEsol": -12.9, "RPBE": -11.2, "optB86b-vdW": -12.6}, "400 °C": {"r²SCAN": 0.0, "PBEsol": -1.3, "RPBE": -0.4, "optB86b-vdW": -1.1}, "800 °C": {"r²SCAN": 4.9, "PBEsol": 4.0, "RPBE": 4.6, "optB86b-vdW": 4.2}}}, "the lowest form, in r²SCAN": {"form": "The guest lies off the sites, 1.73 Å from the nearest. Empty or shared site: N (2.9 Å from the guest). An atom of N (5.0 Å from the guest) lies off the sites, 2.02 Å from an atom of W.", "guest's nearest atoms' distances, Å": {"W": [2.23, 2.25, 2.35, 2.4, 2.45], "N": [2.83, 2.88]}, "guest's Bader charge, e": -0.08, "guest's Bader volume, Å³": 11.2, "guest's moment, μB": 0.0, "relaxation volume, Å³": 22.0, "atoms around the guest (x y z from it, Å)": "W -0.05 0.41 2.19; W 0.01 0.02 -2.25; W 0.00 -2.34 -0.22; W 2.38 0.13 -0.28; W -2.39 0.12 -0.28; W -0.02 2.45 0.04; N 2.09 0.14 1.91; N -2.16 0.15 1.90; N -2.10 -2.00 0.05; N 2.10 -2.00 -0.08; N -0.01 2.25 -2.10; N 2.12 2.24 -0.11; N -2.14 2.23 -0.11"}, "the highest saddle, in r²SCAN": {"on a hop in which": "an atom of N moves 2.04 Å", "that atom's nearest atoms' distances, Å": {"W": [1.97, 1.99, 2.07, 2.18, 2.51], "N": [2.54]}, "guest's nearest atoms' distances, Å": {"W": [2.29, 2.32, 2.36, 2.37, 2.45, 2.46], "N": [2.84, 2.93, 2.94]}, "guest's Bader charge, e": -0.17, "guest's Bader volume, Å³": 11.8, "guest's moment, μB": 0.0, "relaxation volume, Å³": 25.5, "atoms around the guest (x y z from it, Å)": "W -0.46 0.04 -2.24; W -0.12 0.36 2.28; W -0.10 -2.36 -0.07; W 2.37 0.12 -0.06; W -2.44 0.11 -0.09; W -0.10 2.44 0.22; N 2.01 -2.00 0.16; N -0.12 2.20 -1.93; N 2.03 0.14 2.11; N -2.20 -2.04 0.18; N -2.20 0.14 2.06; N 2.05 2.22 0.06; N -2.22 2.22 0.03; W 2.06 -2.04 -1.94"}, "path": {"about": "Energies here are r²SCAN's with the quicker settings, over form A, which is the lowest with the final ones. These hops can be repeated without end, and each round advances the guest by 4.29 Å along [1 0 0] on average.", "forms": {"A": {"energy, eV": 0.0, "form": "The guest lies off the sites, 1.73 Å from the nearest. Empty or shared site: N (2.9 Å from the guest). An atom of N (5.0 Å from the guest) lies off the sites, 2.02 Å from an atom of W."}, "B": {"energy, eV": 0.05, "form": "The guest is on a site of N, 0.48 Å from its centre. An atom of N (2.9 Å from the guest) lies off the sites, 2.05 Å from an atom of W."}, "C": {"energy, eV": 1.16, "form": "The guest lies off the sites, 1.76 Å from the nearest. Empty or shared site: N (2.7 Å from the guest). An atom of N (2.9 Å from the guest) lies off the sites, 1.89 Å from an atom of W."}, "D": {"energy, eV": 0.08, "form": "The guest lies off the sites, 1.82 Å from the nearest."}}, "hops": [{"from": "B", "to": "A", "in which": "the guest moves 2.51 Å", "top, eV": 1.75}, {"from": "A", "to": "C", "in which": "an atom of N moves 2.04 Å", "top, eV": 1.74}, {"from": "C", "to": "D", "in which": "an atom of N moves 1.46 Å", "top, eV": 1.58}, {"from": "D", "to": "C", "in which": "an atom of N moves 1.45 Å", "top, eV": 1.58}, {"from": "C", "to": "A", "in which": "an atom of N moves 2.04 Å", "top, eV": 1.74}, {"from": "A", "to": "B", "in which": "the guest moves 2.51 Å", "top, eV": 1.75}, {"from": "B", "to": "B", "in which": "the guest moves 0.68 Å, an atom of W moves 0.61 Å, an atom of W moves 0.55 Å and an atom of W moves 0.55 Å", "top, eV": 0.24}]}, "notes_on_the_results": {"doubts": ["In r²SCAN this ideal crystal would gain by forming vacancies at any chemical potentials, so a real one probably differs from it, and nothing is given for an equilibrium.", "With the quicker settings r²SCAN also found a structure 0.56 eV under the lowest interstitial, in which the defect has come apart or disordered the host. It isn't counted."]}, "run_times": ["r²SCAN relaxation of the perfect supercell, in our DFT code (96 atoms): 58 s on 16 vCPUs (AMD EPYC).", "r²SCAN single points at the full cutoff, on the fine mesh with a search for lower electronic states, and on the coarse mesh, in our DFT code, 10 runs (96 to 97 atoms): 834 to 3,344 s each on 16 vCPUs (AMD EPYC, Intel Xeon).", "single points in PBEsol, RPBE, optB86b-vdW, in our DFT code, 2 runs (96 to 97 atoms): 110 to 2,680 s each on 8 vCPUs (AMD EPYC, Intel Xeon).", "relaxations of a reference crystal or molecule in each functional, in our DFT code, 8 runs (1 to 8 atoms): 6 to 37 s each on 8 vCPUs (AMD EPYC).", "a search for forms and paths with the learned potential PET-MAD-S 1.6, which only proposes structures, 2 runs (97 atoms): 2,813 to 3,537 s each on 8 vCPUs (AMD EPYC).", "a stretch of the search for the lowest path, which is many r²SCAN relaxations and elastic bands, in our DFT code, 10 runs (97 atoms): 1,236 to 3,714 s each on 16 vCPUs (AMD EPYC, Intel Xeon).", "single points in HSE06, in our DFT code (97 atoms): 45 s on one H100."]}